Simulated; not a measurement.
{"film": "amorphous In–Ga–Zn oxide (In:Ga:Zn = 1:4:1)", "defect": "an oxygen vacancy", "series": "Oxygen vacancies in amorphous In–Ga–Zn oxide (In:Ga:Zn = 1:4:1), from site to site", "method": "Plane-wave PAW DFT in our DFT code, at the one k-point (¼, ¼, ¼) and at the film's own fixed lattice. r²SCAN found the structures, with the middle of a smooth cutoff at 330 eV in the searches and then at 540 eV. HSE06, DD-PBE0 and HISS are single points at those structures, at 510 eV. DD-PBE0 has 1/ε∞ = 0.294 of exact exchange, by the film's calculated ε∞, and HISS is a double range-separated hybrid. An even number of electrons was relaxed without spin, and then tested for a lower magnetic state in r²SCAN, but in the hybrids only at saddles with a narrow gap. \"HSE06, relaxed\" is no single point, but has each structure converged again in HSE06. At each charge DFT relaxed starting structures about the site, and for a full shell that stayed there a learned potential proposed more. The lowest form at the site was taken, which needn't be the lowest in the cell. Where hops were searched, it then settled, step by step, into any lower minimum that it reaches with its electrons kept, either over less than 0.2 eV or, if that minimum is no hop away, by a way no higher than its lowest hop. Values are for the settled form unless they say otherwise. A vacancy lies at that O site of the perfect film which is left over when all O are matched to those by the least movement, so it can move while trapped electrons stay on some of the same metals. An ionised one often settles at another site, and its main level then includes that move. Annealing, which wasn't done, would let an ionised one find lower sites and the glass close up further about it, and so raise its levels. A hop moves an O or H by over 1.5 Å to another site, or changes what an H is bonded to. It keeps any trapped electrons at every minimum and saddle on its way, and in r²SCAN has a barrier back of at least 0.15 eV. Its barrier is r²SCAN's highest saddle over the start, with no zero-point energy or correction for images. Where it has several, those within 0.1 eV of that one were tested too, and some lower ones, as where its prefactor is large. Its rate adds the waiting time over any of them that lengthens the wait by a quarter or more in some method. An untested one may still be the slowest. A rate is along that one way, and counts no time in any minimum but the start. A hop's end may fall further. A single hop may be undone, so these aren't the activation energies of diffusion. Climbing-image nudged elastic bands (NEBs) ran towards the likeliest neighbouring minima. A saddle was sought at each hump, and any that converged was relaxed down both sides, until saddles, or NEBs with no hump, joined the two ends, or a few rounds had run. The lowest hops found are given, with each sort of end in turn. Rates are from harmonic transition-state theory with quantum modes and no thermal expansion, times Skodje and Truhlar's tunnelling factor for a parabolic barrier. A prefactor is one saddle's rate divided by exp(−barrier/kT), so it includes the zero-point energy, which the barrier leaves out. Every method's rate has r²SCAN's prefactor, in which any other mode within 15 cm⁻¹ of zero counts as 15. The modes are the whole cell's, at the lower cutoff. Structures and charges are r²SCAN's. In, Ga and Zn count as bonded to O within 2.65, 2.35 and 2.5 Å, and to H within 2.45, 2.2 and 2.25. A bond to O is broken or made if it passes that by 0.15 Å on both sides. Coordinates are in Å from the O, the vacant site, the H or the middle of two H.", "film's_making": "The film is modelled by 8 cubic, periodic and stoichiometric cells of 174 atoms, with no surface and no hydrogen of their own. A learned potential cooled each from a melt, at 10 K/ps from 1,900 to 700 K, at no pressure. r²SCAN relaxed the cells to zero pressure, though a cube keeps a shear stress of about 1 GPa, and aged them: it put a vacancy (neutral, and +2) or a proton at each O, or a hydride beside each metal atom, relaxed, undid that and relaxed again, and kept any form that was over 0.04 eV lower with no O–O or metal–metal bond. A wider search can still find lower ones. A sputtered or ALD film isn't made so, and its structure may differ.", "known_errors": "At 34 sites r²SCAN's search was repeated with twice the effort and another seed. Of their 50 lowest barriers, 37 stayed within 0.05 eV. The rest moved by a median of 24%, and three several-fold, mostly as the defect began in another form. At the full cutoff and with opposite finite differences, 12 hops' r²SCAN prefactors moved by 0.08 of a decade (root mean square; 20%), but the harmonic approximation itself wasn't tested. Converged again in cells eight times as large, in r²SCAN at the lower cutoff, 61 barriers moved by 0.10 eV (root mean square; 12% of their mean), and most where the defect rearranges the film widely. Nine more had saddles whose filled level lay over r²SCAN's conduction edge or within 0.3 eV of it, and at least four of those ionised. Even with their electrons kept at the defect, the nine fell by 25% on average (17% in HSE06 at those structures), and two by over 75%. At the same structures, 31 r²SCAN barriers differed in VASP by 0.05 eV (root mean square; 6%). Against the RPA at the same structures, 36 barriers of defects with H were on average 12% lower in r²SCAN, and 7 to 8% in HSE06 and DD-PBE0, while HISS's scattered by 12%. For 24 of bare vacancies, the root mean square difference was 5% in HSE06 and DD-PBE0, 10% in r²SCAN and 14% in HISS. ", "lab_check": "We found no measured barrier or rate that is known to be this defect's, so these values are unchecked. Models of films' anneals and transistors' drift that were built on like calculations have missed their tests against measurements.", "cell": {"atoms": "In12 Ga48 Zn12 O102", "side_Å": 12.86, "film's_density_g/cm³": 5.53}, "site": "cell 5, site 133 (Ga3Zn), an O that was chosen at random, apart from its cell's others", "charges": [{"charge": "+2", "start": {"vacant_O_site_in_the_perfect_film,_which_isn't_the_chosen_one": {"its_metals_(and_how_many_O_each_has)": "Ga at 1.82 Å (4 O), Ga at 1.90 Å (5 O), Zn at 2.06 Å (5 O)", "Bader_charge_e": -1.32, "electron's_potential_energy_over_the_mean_at_O_eV": 0.85}}, "search": "31 relaxations at neighbouring places, 53 NEBs and 67 saddles", "hops": [{"hop": "the vacancy moves", "saddles_on_the_way": 2, "at_the_highest": "a rearrangement on the way", "film's_change": {"furthest_move": "O by 1.56 Å", "move_over_0.5_Å": "7 O and 3 Ga", "bonds_broken": "1 In–O, 4 Ga–O and 1 Zn–O", "bonds_made": "2 In–O and 3 Ga–O"}, "saddle": {"its_unstable_mode_moves_most": "Ga", "moving_O's_metals": "Ga at 1.81 Å (4 O), Ga at 1.84 Å (5 O)", "imaginary_wavenumber_cm⁻¹": 119}, "end": {"metals_about_the_emptied_site": "Ga3Zn"}, "end_over_the_start_eV": {"r²SCAN": 0.58, "HSE06": 0.65, "DD-PBE0": 0.71, "HISS": 0.84, "HSE06, relaxed": 0.65}, "barrier's_range_across_methods": {"eV": 0.18, "percent_of_their_mean": 20}, "zero-point_change_eV": -0.07, "rates": {"100 °C": {"prefactor_THz": 280.0, "log10_of_the_rate_per_second": {"r²SCAN": 3.3, "HSE06": 2.6, "DD-PBE0": 1.9, "HISS": 0.9, "HSE06, relaxed": 2.4}, "range_in_decades": 2.4}, "250 °C": {"prefactor_THz": 230.0, "log10_of_the_rate_per_second": {"r²SCAN": 6.4, "HSE06": 5.9, "DD-PBE0": 5.4, "HISS": 4.7, "HSE06, relaxed": 5.8}, "range_in_decades": 1.7}, "400 °C": {"prefactor_THz": 220.0, "log10_of_the_rate_per_second": {"r²SCAN": 8.2, "HSE06": 7.8, "DD-PBE0": 7.4, "HISS": 6.8, "HSE06, relaxed": 7.7}, "range_in_decades": 1.4}}}, {"hop": "the vacancy moves", "saddles_on_the_way": 3, "film's_change": {"furthest_move": "O by 2.30 Å", "move_over_0.5_Å": "4 O, 2 Zn and 2 Ga", "bonds_broken": "1 In–O, 5 Ga–O and 3 Zn–O", "bonds_made": "1 In–O, 3 Ga–O and 2 Zn–O"}, "saddle": {"its_unstable_mode_moves_most": "O", "moving_O's_metals": "Ga at 1.86 Å (5 O), Zn at 1.93 Å (5 O)", "imaginary_wavenumber_cm⁻¹": 86}, "end": {"metals_about_the_emptied_site": "GaZn2"}, "end_over_the_start_eV": {"r²SCAN": -0.35, "HSE06": -0.45, "DD-PBE0": -0.48, "HISS": -0.62, "HSE06, relaxed": -0.47}, "barrier's_range_across_methods": {"eV": 0.11, "percent_of_their_mean": 10}, "zero-point_change_eV": -0.02, "rates": {"100 °C": {"prefactor_THz": 10.0, "log10_of_the_rate_per_second": {"r²SCAN": -0.9, "HSE06": -1.0, "DD-PBE0": -1.5, "HISS": -2.4, "HSE06, relaxed": -1.1}, "range_in_decades": 1.5}, "250 °C": {"prefactor_THz": 9.6, "log10_of_the_rate_per_second": {"r²SCAN": 3.1, "HSE06": 3.0, "DD-PBE0": 2.7, "HISS": 2.0, "HSE06, relaxed": 2.9}, "range_in_decades": 1.1}, "400 °C": {"prefactor_THz": 9.4, "log10_of_the_rate_per_second": {"r²SCAN": 5.3, "HSE06": 5.2, "DD-PBE0": 5.0, "HISS": 4.4, "HSE06, relaxed": 5.2}, "range_in_decades": 0.8}}}, {"hop": "the vacancy moves", "saddles_on_the_way": 2, "at_the_highest": "a rearrangement on the way", "film's_change": {"furthest_move": "O by 2.20 Å", "move_over_0.5_Å": "2 O and 2 Ga", "bonds_broken": "3 Ga–O and 1 Zn–O", "bonds_made": "2 Ga–O and 2 Zn–O"}, "saddle": {"its_unstable_mode_moves_most": "O", "moving_O's_metals": "Ga at 1.80 Å (4 O), Zn at 1.93 Å (4 O)", "imaginary_wavenumber_cm⁻¹": 92}, "end": {"metals_about_the_emptied_site": "Ga3"}, "end_over_the_start_eV": {"r²SCAN": 0.49, "HSE06": 0.49, "DD-PBE0": 0.5, "HISS": 0.51, "HSE06, relaxed": 0.49}, "barrier's_range_across_methods": {"eV": 0.15, "percent_of_their_mean": 12}, "zero-point_change_eV": -0.01, "other_saddles_that_slow_it": [{"over_r²SCAN's_highest_eV": {"r²SCAN": 0.0, "HSE06": -0.01, "DD-PBE0": -0.01, "HISS": -0.04}, "imaginary_wavenumber_cm⁻¹": 87, "zero-point_change_eV": -0.01, "prefactor_THz": {"100 °C": 4.1, "250 °C": 4.2, "400 °C": 4.2}}], "rates": {"100 °C": {"prefactor_THz": 3.2, "log10_of_the_rate_per_second": {"r²SCAN": -2.7, "HSE06": -3.2, "DD-PBE0": -3.6, "HISS": -4.6, "HSE06, relaxed": -3.2}, "range_in_decades": 1.8}, "250 °C": {"prefactor_THz": 3.2, "log10_of_the_rate_per_second": {"r²SCAN": 1.6, "HSE06": 1.2, "DD-PBE0": 1.0, "HISS": 0.3, "HSE06, relaxed": 1.2}, "range_in_decades": 1.3}, "400 °C": {"prefactor_THz": 3.2, "log10_of_the_rate_per_second": {"r²SCAN": 4.0, "HSE06": 3.7, "DD-PBE0": 3.5, "HISS": 3.0, "HSE06, relaxed": 3.7}, "range_in_decades": 1.0}}, "notes": ["Its rates count the other saddle given too, while the barrier and the prefactor beside them are those of r²SCAN's highest alone. A height over it is from single points at both saddles, as the search left them, with spin tested only at a narrow gap. Relaxed HSE06 takes HSE06's."]}]}, {"charge": "0", "start": {"vacant_O_site_in_the_perfect_film": {"its_metals_(and_how_many_O_each_has)": "Ga at 1.85 Å (4 O), Ga at 1.90 Å (5 O), Ga at 2.13 Å (5 O), Zn at 2.20 Å (5 O)", "Bader_charge_e": -1.32, "electron's_potential_energy_over_the_mean_at_O_eV": 0.06}, "trapped_electrons": {"of_the_highest_filled_level": "Ga with 3 O has 24% (and gains 0.71 e), Ga with 4 O has 16% (and gains 0.48 e)", "closest_of_those_metals": "Ga–Ga at 2.59 Å, against 3.24 in the perfect film"}}, "search": "12 relaxations at neighbouring places, 14 NEBs and 17 saddles", "ionising": "It can give electrons to the conduction band. In r²SCAN the lowest such way found has its top 1.02 eV over the start. That is only an upper bound, and has no rate, since the band lies well over its true edge at this k-point. That way is lower than any hop that was found at this charge, so in r²SCAN it would probably ionise first.", "hops": [{"hop": "the vacancy moves", "saddles_on_the_way": 2, "at_the_highest": "a rearrangement on the way", "film's_change": {"furthest_move": "O by 2.49 Å", "move_over_0.5_Å": "2 O and 1 Ga", "bonds_broken": "1 In–O and 1 Ga–O", "bonds_made": "2 Ga–O and 1 Zn–O"}, "saddle": {"its_unstable_mode_moves_most": "O", "moving_O's_metals": "Ga at 1.83 Å (4 O), Ga at 1.94 Å (5 O)", "imaginary_wavenumber_cm⁻¹": 261}, "end": {"trapped_electrons": {"of_the_highest_filled_level": "In with 4 O has 17% (and gains 0.61 e), Ga with 3 O has 16% (and gains 0.62 e)", "closest_of_those_metals": "In–Ga at 2.69 Å, against 3.34 in the perfect film"}, "metals_about_the_emptied_site": "InGa2"}, "end_over_the_start_eV": {"r²SCAN": 0.22, "HSE06": 0.17, "DD-PBE0": 0.15, "HISS": 0.08, "HSE06, relaxed": 0.17}, "barrier's_range_across_methods": {"eV": 0.92, "percent_of_their_mean": 42}, "zero-point_change_eV": -0.09, "rates": {"100 °C": {"prefactor_THz": 5100.0, "log10_of_the_rate_per_second": {"DD-PBE0": -15.9}}, "250 °C": {"prefactor_THz": 3800.0, "log10_of_the_rate_per_second": {"DD-PBE0": -6.9}}, "400 °C": {"prefactor_THz": 3400.0, "log10_of_the_rate_per_second": {"DD-PBE0": -2.0}}}, "notes": ["At the saddle, in r²SCAN, HSE06, HISS and relaxed HSE06, the highest filled level lies over the conduction edge or within 0.3 eV of it, so in a larger cell the band may take its electrons.", "At the saddle, in HISS, two electrons are unpaired, though the structure was found without spin.", "At the saddle, the program warns of gap_may_close in HSE06, DD-PBE0, HISS and relaxed HSE06.", "Its prefactor is unusually large, as the modes are much softer at the saddle. The harmonic rate may be too high, or another of its saddles may limit it."]}]}], "note_on_the_runs": "A run of rough relaxations has up to four, with the time of all and the steps of the longest.", "run_times": ["rough r²SCAN relaxations of a search, in our DFT code, 14 runs (173 atoms): 117 to 805 s each on 4 vCPUs (AMD EPYC, Intel Xeon).", "rough r²SCAN bands, with their saddles and descents, in our DFT code, 21 runs (173 atoms): 424 to 3,486 s each on 8 vCPUs (AMD EPYC, Intel Xeon).", "rough r²SCAN bands, with their saddles and descents, in our DFT code, 46 runs (173 atoms): 322 to 4,089 s each on 4 vCPUs (AMD EPYC, Intel Xeon).", "r²SCAN saddle search and single point, in our DFT code, 4 runs (173 atoms): 444 to 1,066 s each on 8 vCPUs (Intel Xeon).", "single points in HSE06, DD-PBE0, HISS, with the search for lower states, in our DFT code, 8 runs (173 atoms): 41 to 201 s each on one H100.", "HSE06 saddle search and single point, in our DFT code, 4 runs (173 atoms): 27 to 38 s each on one H100.", "r²SCAN relaxation and single point, in our DFT code, 5 runs (173 atoms): 552 to 1,012 s each on 8 vCPUs (Intel Xeon).", "HSE06 relaxation and single point, in our DFT code, 4 runs (173 atoms): 25 to 30 s each on one H100.", "the whole cell's rough r²SCAN force constants, by finite differences, in our DFT code, 7 runs (173 atoms): 185 to 289 s each on one H100.", "single points in r²SCAN, HSE06, DD-PBE0, HISS, with the search for lower states, in our DFT code, 2 runs (173 atoms): 41 to 70 s each on one H100."]}